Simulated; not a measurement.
{"reaction": "Pt(CH3)2(CO)2 + Si2H6 → Pt(SiH3)2(CH3)2(CO)2", "what": "Oxidative addition in the gas: the metal inserts into the Si–SiH3 bond of Si2H6.", "about": "One reaction of two uncharged molecules in the gas. The first is a precursor for atomic layer or chemical vapour deposition, a fragment of one or the product of its earlier exchanges, and the other a co-reactant, etchant, by-product or radical that it may meet. Such reactions run where doses overlap, and are only analogues of those on a surface. The reaction was listed by rule, so the same pair may react faster in another way, and its molecules may never have been made. Each is taken as a monomer, though some, such as BH3 and many of Al's, dimerise. Formulas show which atoms are joined, and no multiple bonds.", "method": {"program": "PySCF 2.15.1, in Gaussian basis sets with density fitting. Elements beyond Kr have scalar-relativistic core potentials, and lighter ones no relativity.", "search": "The learned potential OrbMol-v2 searched each molecule's shapes, conformers and spins. It sought the path from random guesses with the bonds half made, and by drawing the free molecules together, and followed each saddle down on both sides. Isomers of one complex are taken to interconvert freely.", "structures": "The lowest few forms of each molecule and the lowest path's saddles were relaxed in ωB97X-D3(BJ), in def2-TZVP with def2-SVP on C and H. So were that path's intermediates, and the reactants' complex and the deepest one where the potential binds them by over 34 kJ/mol, in one whole spin. That functional also gave the harmonic vibrations (by finite differences), the dipoles, the Mayer bond orders and the Hirshfeld charges, whose free atoms are spherical, spin-restricted Hartree–Fock ones.", "energies": "Single points on those structures in def2-TZVPD, with no counterpoise correction. ωB97M-V is the main method, and each molecule has the spin that is lowest in it. Open shells are unrestricted, and so is a singlet saddle, pair's complex or molecule with a partly filled d shell, where ωB97X-D3(BJ) finds that lower. Those states were tested for stability only in that functional, from which the others start. The d⁰ molecules of Cr, Ru and Os were tested too, unless a doubt says otherwise, but are taken as open shells only where all four functionals prefer that by 8 kJ/mol or more, since exact exchange favours it. Other singlet molecules are restricted and untested. r²SCAN has no exact exchange, and usually puts barriers too low. Spin–orbit coupling is left out, but for the levels of free O, OH and halogen atoms, which are from separate first-order PBE0 runs in our DFT code.", "CCSD(T)": "On restricted Hartree–Fock orbitals with a frozen core, in def2-TZVPP, plus MP2's change on going to def2-QZVPP. It isn't extrapolated to a complete basis. Transition metals' outer s and p shells, and the d shells of Ga to Br and In to I, are correlated in these valence bases with no counterpoise correction, which overbinds their saddles and complexes (by up to 26 kJ/mol, or 39%, in a few tests in MP2).", "thermal_terms": "Ideal gases at 1 bar, of rigid rotors with unscaled harmonic vibrations, each in one conformer. The entropy of modes under about 100 cm⁻¹ is damped by Grimme's formula. All the methods share these terms.", "rates": "Transition-state theory from the free reactants over each saddle, with Eckart's tunnelling. That is in series with their meeting, as hard spheres 5 Å across, and with the products' parting, by detailed balance with such a meeting (or for a single product, with its falling apart at kT/h). They're forward rates, in the limit of high pressure, with any complex in a steady state. An error of 10 kJ/mol changes one eightfold at 300 °C. The shared entropies' error can be tenfold too, and isn't in the spread."}, "known_errors": ["Against measurements on small molecules, ωB97M-V missed three of our five marks. Its reaction enthalpies are off by 7 kJ/mol on average (8%) in 27 cases with no transition metal, which passed, and by 20 (24%) in 14 with one, which missed. Its 16 rates of abstraction are off threefold on average, which passed. Its 12 other rates are off twentyfold, and their changes between like cases by 106%, which missed. The worst are its only two of transition metals: Ti(NMe2)4 with NH3 is ten million times too slow, for no known reason, and Fe(CO)4 with H2, which changes spin, 20,000 times too fast. Its 20 activation energies are off by 7 kJ/mol (42%), which missed. In that order CCSD(T), which lacks that Ti case, is off by 6%, 16%, elevenfold, eightfold and 21%. Four more cases have no calculated rate. Nearly all the rates are of silanes and germanes, and none is of Mo, W, Ru, Rh or Ir, nor of an exchange between centres, a silylation, an addition to an oxo or a transfer of O.", "In 47 random cases with a rate, most of them small, a separate search from other random starts gave one over ten times higher in 1 (2%), by 300,000 times, and over ten times lower in 2.", "DFT refines only the potential's lowest saddle for a stage, unless that fails. "], "molecules": {"Pt(CH3)2(CO)2": {"spin": "singlet", "charges_e": ["Pt +0.27"], "dipole_D": 1.46, "symmetry_number": 2}, "Si2H6": {"spin": "singlet", "reacting_bonds": ["Si–Si 2.33 Å, order 0.95"], "charges_e": ["Si +0.20"], "dipole_D": 0.0, "symmetry_number": 6}, "Pt(SiH3)2(CH3)2(CO)2": {"spin": "singlet", "reacting_bonds": ["Pt–Si 2.36 Å, order 0.74"], "charges_e": ["Pt +0.30"], "dipole_D": 2.42, "symmetry_number": 2}}, "the_parted_bond_in_the_product": "Si–Si 2.98 Å, order 0.21", "reaction_enthalpy_at_298_K_kJ_mol": {"ωB97M-V": -29.7, "PW6B95-D3(BJ)": -10.1, "PBE0-D3(BJ)": -16.0, "r²SCAN-D4": -9.7, "CCSD(T)": -24.4, "range": "20.0 kJ/mol, 111% of their mean size", "signs": "agree"}, "of_which_zero_point_kJ_mol": 9.2, "reaction_entropy_at_298_K_J_mol_K": -174.4, "ωB97M-V_reaction_free_energy_at_1_bar_kJ_mol": {"100 °C": 36.0, "200 °C": 54.2, "300 °C": 72.2, "400 °C": 90.2}, "paths": [{"whole_spin": "singlet", "tries": 128, "path": "The lowest found. A lower one may exist.", "stages": [{"saddle_between": "the reactants' complex and the product, by descents in DFT", "imaginary_mode_cm-1": "215i", "enthalpy_over_the_free_reactants_at_298_K_kJ_mol": {"ωB97M-V": 82.1, "PW6B95-D3(BJ)": 81.6, "PBE0-D3(BJ)": 79.0, "r²SCAN-D4": 82.6, "CCSD(T)": 86.5, "range": "7.5 kJ/mol, 9% of their mean size", "signs": "agree"}, "of_which_zero_point_kJ_mol": 8.4, "entropy_at_298_K_J_mol_K": -180.7, "parting": ["Si–Si 2.44 Å, order 0.88"], "forming": ["Pt–Si 2.71 Å, order 0.24", "Pt–Si 2.73 Å, order 0.20"], "charge_on_the_first_reactants_atoms_e": 0.14, "structure_Å": "Pt 0.00 0.00 0.00; C -1.27 1.44 -0.87; H -2.33 1.14 -0.86; H -1.18 2.38 -0.31; H -0.96 1.62 -1.91; C 1.49 1.40 -0.61; H 1.19 2.43 -0.38; H 1.57 1.30 -1.70; H 2.47 1.22 -0.16; C 1.46 -1.21 0.51; O 2.35 -1.87 0.75; C -1.31 -1.36 -0.53; O -2.06 -2.10 -0.94; Si 0.54 1.41 2.26; H 0.29 1.39 3.73; H 0.39 2.81 1.80; H 1.95 0.96 2.16; Si -1.62 0.28 2.18; H -1.47 -0.81 3.17; H -2.73 -0.09 1.27; H -2.14 1.49 2.87"}]}], "rates": {"°C": [100, 200, 300, 400], "log10_rate_constant_cm3_per_molecule_and_s": {"ωB97M-V": [-27.4, -24.8, -23.1, -21.8], "PW6B95-D3(BJ)": [-27.3, -24.7, -23.0, -21.8], "PBE0-D3(BJ)": [-26.9, -24.4, -22.8, -21.6], "r²SCAN-D4": [-27.4, -24.8, -23.1, -21.9], "CCSD(T)": [-28.0, -25.3, -23.5, -22.2], "range": [1.1, 0.9, 0.7, 0.6]}, "ωB97M-V_log10_chance_per_collision": [-17.9, -15.3, -13.6, -12.5], "ωB97M-V_limited_at_300_°C_by": "a saddle", "ωB97M-V_tunnelling_factor_at_the_highest_saddle": [1.0, 1.0, 1.0, 1.0]}, "doubts": ["A single product has to lose its energy in collisions, so at a reactor's low pressure the rate can be far lower, or the product may fall apart in another way."], "run_times": ["search over shapes, conformers and spins, with the learned potential OrbMol-v2, 3 runs (8 to 21 atoms): 16 to 132 s each on 4 vCPUs (AMD EPYC, Intel Xeon).", "ωB97X-D3(BJ) relaxations and vibrations, and single points in four functionals, in PySCF, 2 runs (13 to 21 atoms): 477 to 3,911 s each on 8 vCPUs (AMD EPYC).", "ωB97X-D3(BJ) relaxations and vibrations, and single points in four functionals, in PySCF (8 atoms): 60 s on 4 vCPUs (AMD EPYC).", "search for a reaction's path, with the learned potential OrbMol-v2, 2 runs (21 atoms): 762 to 775 s each on 16 vCPUs (AMD EPYC).", "ωB97X-D3(BJ) saddle search and vibrations, and single points in four functionals, in PySCF (21 atoms): 4,402 s on 8 vCPUs (AMD EPYC).", "CCSD(T) in a triple-zeta basis, and MP2 in that and a quadruple-zeta one, in PySCF, 2 runs (21 atoms): 9,792 to 9,813 s each on 32 vCPUs (AMD EPYC, Intel Xeon).", "CCSD(T) in a triple-zeta basis, and MP2 in that and a quadruple-zeta one, in PySCF (13 atoms): 2,012 s on 16 vCPUs (Intel Xeon).", "CCSD(T) in a triple-zeta basis, and MP2 in that and a quadruple-zeta one, in PySCF (8 atoms): 59 s on 4 vCPUs (AMD EPYC)."]}